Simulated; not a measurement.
{"material": "R-3m KLaS₂(10-14) on I-42d CdSnAs₂(110)", "family": "junctions of semiconductors and insulators", "design": {"substrate": "CdSnAs2", "film": "KLaS2", "fit": 1}, "method": "One abrupt interface between two stoichiometric slabs in vacuum, at 0 K, with the film strained to the substrate. Indices are on the axes of each space group's standard setting. Each crystal was relaxed beforehand in r²SCAN+rVV10 in VASP. The learned potential PET-MAD ranked its faces and endings, and with D3 chose the arrangement, and but for magnetic metals and some other magnets set the film's thinning and inner displacements and each slab's far face, which DFT holds as they are. r²SCAN+rVV10 in our DFT code (PAW, 480 eV, dipole correction) relaxed up to 6 Å on each side of the interface, and the same atoms of each slab alone, for up to three pairs of endings. The values are those of the pair with the highest work of separation less the cost of its two cuts, which is the potential's less what the bare slabs gain in DFT. Band edges are those of the unstrained bulk crystals in HSE06, plus any spin–orbit shift from r²SCAN in VASP, lined up by the atoms' potentials in each slab's middle, and followed to the interface along any field there.", "check_against_measurements": {"summary": "The valence offsets were compared with published measurements on 103 pairs, whatever face was measured, and the conduction offsets on 40, many of them derived from measured gaps. They were 0.91 and 0.93 eV off (root mean square). Half of the valence offsets were within 0.38 eV, but 19 missed by over 1 eV, and the worst by 3.9 eV. Sorted afterwards, those with a face that is said to be made neutral by a partly filled plane, or with a warning of a field, did no better than predicting no change, and those with a gap of over 6 eV were about 1.2 eV off. The work and the dipole are unchecked. About a fifth of the library was added after this comparison: most of its magnets, ordered alloys and semimetals, every crystal of over 24 atoms, and those with Pr, Nd or a noble gas.", "properties": {"valence offset": {"bar": "missed, with a mean error in a change of 0.92 eV, against a bar of 0.35 and 1.76 for predicting no change", "least_change_taken_as_resolved": "0.95 eV"}, "conduction offset": {"bar": "missed, with a mean error in a change of 0.70 eV, against a bar of 0.35 and 1.42 for predicting no change", "least_change_taken_as_resolved": "0.95 eV"}}}, "known_limit": "Our DFT code often warns that a k-mesh, which is shifted off Γ, lacks the crystal's symmetry. For 107 bulk crystals with that warning, the HSE06 gaps were within 0.1 eV of VASP's. Its effect on the slabs is untested.", "warnings": ["Nothing tests how far the two crystals would react in time, or whether this interface could be grown. Other faces, endings or oxygen contents can give very different values."], "caution": "Some of these results are doubtful; see the notes after them.", "substrate": {"formula": "CdSnAs2", "space_group": "I-42d", "lattice_lengths_A": [6.121, 6.121, 11.989], "face": "(110)", "cells_in_the_ending": 1, "outer_planes_before_relaxing": "CdSnAs₂, CdSnAs₂ at 2.2 Å", "on_the_relaxed_bare_face": "each element's outermost atom lies at a depth of 0.0 Å for As, 0.9 Å for Cd and 0.9 Å for Sn", "hse06_gap_eV": 0.19, "r2scan_rvv10_gap_without_spin_orbit_coupling_eV": 0.05, "spin_orbit_coupling_included": true, "bare_ionisation_energy_eV": 5.1, "bare_electron_affinity_eV": 4.91}, "film": {"formula": "KLaS2", "space_group": "R-3m", "lattice_lengths_A": [4.272, 4.272, 21.785], "face": "(10-14)", "cells_in_the_ending": 1, "outer_planes_before_relaxing": "KLaS, S at 0.3 Å", "on_the_relaxed_bare_face": "each element's outermost atom lies at a depth of 0.0 Å for S, 0.0 Å for K and 0.2 Å for La", "note": "The lattice lengths are the unstrained crystal's, and the bare levels the strained film's.", "hse06_gap_eV": 3.45, "r2scan_rvv10_gap_without_spin_orbit_coupling_eV": 2.95, "spin_orbit_coupling_included": true, "bare_ionisation_energy_eV": 5.51, "bare_electron_affinity_eV": 2.06}, "fit": "4 cells of KLaS₂(10-14) on 3 of CdSnAs₂(110), with [1-210] along [1-10], in 155.7 Å² and 228 atoms; the film is strained by +2.4% and +1.3% in the plane and −0.6% along its normal", "values": {"valence_offset_eV": -1.91, "conduction_offset_eV": 1.35, "work_of_separation_J_per_m2": 0.51, "shortest_distance_across_A": 2.58, "interface_dipole_eV": -1.5, "alignment": "straddling (type I), with the lower conduction edge in CdSnAs₂ and the higher valence edge in CdSnAs₂"}, "standard_errors": {}, "definitions": {"valence_offset_eV": "The film's valence edge less the substrate's.", "conduction_offset_eV": "The film's conduction edge less the substrate's.", "work_of_separation_J_per_m2": "The energy to part the interface into two relaxed slabs, with the film still strained.", "shortest_distance_across_A": "The shortest distance between an atom of the substrate and one of the film.", "interface_dipole_eV": "How far joining raises the film's levels against the substrate's, from where a common vacuum level puts them."}, "search": ["the learned potential PET-MAD, with D3's dispersion, relaxed 32 placings, and has a work of separation of 0.52 J/m² for this one", "CdSnAs₂ ends, before relaxing and in one cell of its face, in CdSnAs₂, CdSnAs₂ at 2.2 Å", "KLaS₂ ends, before relaxing and in one cell of its face, in KLaS, S at 0.3 Å"], "other_endings": [], "bonding": "shortest distance across 2.58 Å (S–Sn, the film's atom first); contacts within 1.17 times their covalent radii and 0.7 Å of both atoms' shortest: S–Sn 1.3 per nm² at 2.58–2.66 Å, S–Cd 1.3 per nm² at 2.73–2.91 Å, La–As 2.6 per nm² at 2.94–3.38 Å, K–As 2.6 per nm² at 3.03–3.63 Å", "structure": {"cell_A": [[5.067, 7.018, 0.0], [-17.114, 7.018, 0.0], [0.0, 0.0, 53.76]], "symbols": "As Cd Sn As As Cd Sn As As Cd Sn As As Cd Sn As As Cd Sn As As Cd Sn As As Cd Sn As As Cd Sn As As Cd Sn As As Cd Sn As As Cd Sn As As Cd Sn As As Cd Sn As As Cd Sn As As Cd Sn As As Cd Sn As As Cd Sn As As Cd Sn As As Cd Sn As As Cd Sn As As Cd Sn As As Cd Sn As As Cd Sn As As Cd Sn As As Cd Sn As As Cd Sn As As Cd Sn As As Cd Sn As As Cd Sn As As Cd Sn As As Cd Sn As As Cd Sn As As Cd Sn As S K La S S K La S S K La S S K La S S K La S S K La S S K La S S K La S S K La S S K La S S K La S S K La S S K La S S K La S S K La S S K La S S K La S S K La S S K La S S K La S S K La S S K La S S K La S S K La S", "substrate_atoms": 132, "positions_from_the_learned_potential_A": [[-12.33, 6.3, 6.83], [-7.5, 10.86, 7.68], [-0.42, 0.18, 7.69], [-9.87, 9.73, 7.1], [-10.79, 13.2, 9.38], [-13.33, 6.98, 9.21], [-10.91, 10.57, 9.34], [-5.97, 9.63, 9.42], [-9.69, 9.68, 11.51], [-0.01, 0.01, 11.56], [-7.21, 10.52, 11.54], [-12.23, 6.13, 11.52], [-5.98, 9.63, 13.67], [-10.88, 10.53, 13.69], [-13.42, 7.02, 13.69], [-10.82, 13.18, 13.71], [-12.19, 6.16, 15.84], [-7.19, 10.53, 15.86], [-12.05, 14.04, 15.86], [-9.68, 9.63, 15.88], [-10.84, 13.14, 18.0], [-13.42, 7.02, 18.02], [-10.88, 10.53, 18.02], [-5.96, 9.67, 18.04], [-9.66, 9.67, 20.17], [-12.05, 14.04, 20.19], [-7.19, 10.53, 20.19], [-12.21, 6.13, 20.21], [-5.98, 9.63, 22.33], [-10.88, 10.53, 22.35], [-13.42, 7.02, 22.35], [-10.82, 13.18, 22.37], [-12.16, 6.13, 24.46], [-7.15, 10.5, 24.55], [-0.02, 0.02, 24.48], [-9.66, 9.64, 24.5], [-10.79, 13.16, 26.59], [-13.35, 6.98, 26.62], [-10.89, 10.53, 26.62], [-5.91, 9.58, 26.69], [-9.68, 9.68, 28.74], [-9.77, 6.95, 28.8], [-7.22, 10.66, 28.69], [-12.32, 6.22, 28.84], [2.46, 6.3, 6.83], [2.22, 3.85, 7.68], [-2.75, 7.2, 7.69], [-0.15, 2.71, 7.1], [-1.07, 6.18, 9.38], [1.46, 6.98, 9.21], [-1.19, 3.55, 9.34], [-13.37, 9.63, 9.42], [0.03, 2.66, 11.51], [-2.34, 7.03, 11.56], [2.51, 3.5, 11.54], [2.56, 6.13, 11.52], [-13.38, 9.63, 13.67], [-1.16, 3.51, 13.69], [1.37, 7.02, 13.69], [-1.1, 6.16, 13.71], [2.6, 6.16, 15.84], [-14.58, 10.53, 15.86], [-2.33, 7.02, 15.86], [0.04, 2.62, 15.88], [-1.12, 6.13, 18.0], [1.37, 7.02, 18.02], [-1.16, 3.51, 18.02], [-13.35, 9.67, 18.04], [0.06, 2.65, 20.17], [-2.33, 7.02, 20.19], [-14.58, 10.53, 20.19], [2.57, 6.13, 20.21], [-13.38, 9.63, 22.33], [-1.16, 3.51, 22.35], [1.37, 7.02, 22.35], [-1.1, 6.16, 22.37], [2.58, 6.18, 24.52], [2.5, 3.54, 24.45], [-2.3, 7.02, 24.54], [0.01, 2.64, 24.54], [-1.14, 6.16, 26.75], [1.36, 7.02, 26.72], [-1.29, 3.55, 26.65], [-13.38, 9.64, 26.65], [-0.08, 2.8, 28.88], [-0.36, 0.24, 28.26], [2.2, 3.88, 28.28], [2.47, 6.25, 29.07], [-4.93, 6.3, 6.83], [-5.17, 3.85, 7.68], [-10.14, 7.2, 7.69], [-2.48, 9.73, 7.1], [-8.47, 6.18, 9.38], [-5.93, 6.98, 9.21], [-8.59, 3.55, 9.34], [-3.65, 2.62, 9.42], [-2.3, 9.68, 11.51], [-9.73, 7.03, 11.56], [-4.88, 3.5, 11.54], [-4.84, 6.13, 11.52], [-3.66, 2.62, 13.67], [-3.49, 10.53, 13.69], [-6.02, 7.02, 13.69], [-8.49, 6.16, 13.71], [-4.8, 6.16, 15.84], [-4.86, 3.51, 15.86], [-9.72, 7.02, 15.86], [-2.29, 9.63, 15.88], [-8.52, 6.13, 18.0], [-6.02, 7.02, 18.02], [-3.49, 10.53, 18.02], [-3.63, 2.65, 18.04], [-2.26, 9.67, 20.17], [-9.72, 7.02, 20.19], [-4.86, 3.51, 20.19], [-4.82, 6.13, 20.21], [-3.66, 2.62, 22.33], [-3.49, 10.53, 22.35], [-6.02, 7.02, 22.35], [-8.49, 6.16, 22.37], [-4.75, 6.11, 24.45], [-4.82, 3.46, 24.57], [-9.68, 7.0, 24.55], [-2.25, 9.64, 24.48], [-8.44, 6.12, 26.68], [-5.91, 6.92, 26.63], [-3.46, 10.51, 26.64], [-3.73, 2.63, 26.88], [-2.38, 9.71, 28.84], [-2.56, 7.07, 28.85], [-5.09, 3.77, 28.88], [-5.02, 6.29, 28.96], [-2.22, 9.59, 46.93], [1.73, 4.07, 46.89], [-2.01, 6.77, 46.7], [0.89, 7.34, 46.69], [-1.83, 6.64, 43.91], [-2.61, 9.87, 43.81], [1.06, 7.22, 43.84], [1.39, 4.31, 43.69], [1.15, 7.16, 40.93], [-2.16, 6.87, 40.79], [1.49, 4.23, 40.79], [-2.93, 10.09, 40.64], [1.61, 4.16, 37.89], [0.84, 7.38, 37.74], [-2.81, 10.01, 37.75], [-2.47, 7.09, 37.6], [-2.71, 9.94, 34.81], [1.28, 4.37, 34.86], [-2.35, 7.01, 34.61], [0.49, 7.65, 34.57], [-2.05, 6.83, 31.71], [-3.22, 10.37, 31.73], [0.86, 7.3, 31.7], [1.02, 4.52, 31.91], [-12.05, 11.35, 46.93], [-8.09, 5.82, 46.89], [-11.83, 8.53, 46.7], [-8.93, 9.1, 46.69], [-11.66, 8.39, 43.91], [-12.44, 11.62, 43.81], [-8.76, 8.97, 43.84], [-8.44, 6.07, 43.69], [-8.67, 8.91, 40.93], [-11.98, 8.62, 40.79], [-8.33, 5.99, 40.79], [-12.75, 11.84, 40.64], [-8.22, 5.91, 37.89], [-8.99, 9.13, 37.74], [-12.63, 11.76, 37.75], [-12.29, 8.84, 37.6], [-12.54, 11.69, 34.89], [-8.61, 6.19, 34.69], [-12.22, 8.79, 34.74], [-9.31, 9.37, 34.59], [-12.17, 8.77, 31.91], [-12.83, 11.94, 31.67], [-9.38, 9.39, 31.72], [-9.03, 6.52, 31.42], [-4.76, 6.08, 46.93], [-0.8, 0.56, 46.89], [-4.54, 3.26, 46.7], [-1.64, 3.83, 46.69], [-4.37, 3.13, 43.91], [-5.15, 6.36, 43.81], [-1.47, 3.71, 43.84], [-1.15, 0.8, 43.69], [-1.38, 3.65, 40.93], [-4.69, 3.36, 40.79], [-1.04, 0.73, 40.79], [-5.46, 6.58, 40.64], [-0.93, 0.65, 37.89], [-1.7, 3.87, 37.74], [-5.34, 6.5, 37.75], [-5.0, 3.58, 37.6], [-5.24, 6.42, 34.83], [-1.24, 0.87, 34.81], [-4.9, 3.5, 34.64], [-2.09, 4.11, 34.56], [-4.65, 3.27, 31.5], [-5.83, 6.85, 31.81], [-1.66, 3.88, 31.68], [-1.52, 1.1, 31.82], [-14.58, 7.84, 46.93], [-5.56, 9.33, 46.89], [-9.3, 12.04, 46.7], [-11.47, 5.59, 46.69], [-9.12, 11.9, 43.91], [-14.97, 8.11, 43.81], [-11.29, 5.46, 43.84], [-5.9, 9.57, 43.69], [-11.21, 5.4, 40.93], [-9.45, 12.13, 40.79], [-5.8, 9.5, 40.79], [-15.28, 8.33, 40.64], [-5.68, 9.42, 37.89], [-11.52, 5.62, 37.74], [-15.16, 8.25, 37.75], [-9.76, 12.35, 37.6], [-15.07, 8.19, 34.89], [-6.06, 9.7, 34.73], [-9.68, 12.3, 34.74], [-11.85, 5.86, 34.61], [-9.62, 12.25, 31.95], [-15.38, 8.39, 31.64], [-11.86, 5.9, 31.72], [-6.51, 10.0, 31.09]], "relaxed_positions_A": [[-12.33, 6.3, 6.83], [-7.5, 10.86, 7.68], [-0.42, 0.18, 7.69], [-9.87, 9.73, 7.1], [-10.79, 13.2, 9.38], [-13.33, 6.98, 9.21], [-10.91, 10.57, 9.34], [-5.97, 9.63, 9.42], [-9.69, 9.68, 11.51], [-0.01, 0.01, 11.56], [-7.21, 10.52, 11.54], [-12.23, 6.13, 11.52], [-5.98, 9.63, 13.67], [-10.88, 10.53, 13.69], [-13.42, 7.02, 13.69], [-10.82, 13.18, 13.71], [-12.19, 6.16, 15.84], [-7.19, 10.53, 15.86], [-12.05, 14.04, 15.86], [-9.68, 9.63, 15.88], [-10.84, 13.14, 18.0], [-13.42, 7.02, 18.02], [-10.88, 10.53, 18.02], [-5.96, 9.67, 18.04], [-9.66, 9.67, 20.17], [-12.05, 14.04, 20.19], [-7.19, 10.53, 20.19], [-12.21, 6.13, 20.21], [-5.98, 9.63, 22.33], [-10.88, 10.53, 22.35], [-13.42, 7.02, 22.35], [-10.82, 13.18, 22.37], [-12.15, 6.13, 24.44], [-7.16, 10.49, 24.56], [-0.01, 0.01, 24.48], [-9.67, 9.63, 24.51], [-10.79, 13.16, 26.6], [-13.33, 6.98, 26.6], [-10.9, 10.54, 26.63], [-5.92, 9.59, 26.71], [-9.69, 9.68, 28.75], [-9.79, 6.94, 28.84], [-7.24, 10.68, 28.7], [-12.36, 6.24, 28.86], [2.46, 6.3, 6.83], [2.22, 3.85, 7.68], [-2.75, 7.2, 7.69], [-0.15, 2.71, 7.1], [-1.07, 6.18, 9.38], [1.46, 6.98, 9.21], [-1.19, 3.55, 9.34], [-13.37, 9.63, 9.42], [0.03, 2.66, 11.51], [-2.34, 7.03, 11.56], [2.51, 3.5, 11.54], [2.56, 6.13, 11.52], [-13.38, 9.63, 13.67], [-1.16, 3.51, 13.69], [1.37, 7.02, 13.69], [-1.1, 6.16, 13.71], [2.6, 6.16, 15.84], [-14.58, 10.53, 15.86], [-2.33, 7.02, 15.86], [0.04, 2.62, 15.88], [-1.12, 6.13, 18.0], [1.37, 7.02, 18.02], [-1.16, 3.51, 18.02], [-13.35, 9.67, 18.04], [0.06, 2.65, 20.17], [-2.33, 7.02, 20.19], [-14.58, 10.53, 20.19], [2.57, 6.13, 20.21], [-13.38, 9.63, 22.33], [-1.16, 3.51, 22.35], [1.37, 7.02, 22.35], [-1.1, 6.16, 22.37], [2.58, 6.17, 24.5], [2.49, 3.53, 24.46], [-2.31, 7.03, 24.54], [0.0, 2.63, 24.54], [-1.15, 6.16, 26.74], [1.37, 7.01, 26.7], [-1.28, 3.54, 26.65], [-13.38, 9.65, 26.66], [-0.1, 2.82, 28.89], [-0.37, 0.26, 28.27], [2.18, 3.91, 28.27], [2.45, 6.29, 29.06], [-4.93, 6.3, 6.83], [-5.17, 3.85, 7.68], [-10.14, 7.2, 7.69], [-2.48, 9.73, 7.1], [-8.47, 6.18, 9.38], [-5.93, 6.98, 9.21], [-8.59, 3.55, 9.34], [-3.65, 2.62, 9.42], [-2.3, 9.68, 11.51], [-9.73, 7.03, 11.56], [-4.88, 3.5, 11.54], [-4.84, 6.13, 11.52], [-3.66, 2.62, 13.67], [-3.49, 10.53, 13.69], [-6.02, 7.02, 13.69], [-8.49, 6.16, 13.71], [-4.8, 6.16, 15.84], [-4.86, 3.51, 15.86], [-9.72, 7.02, 15.86], [-2.29, 9.63, 15.88], [-8.52, 6.13, 18.0], [-6.02, 7.02, 18.02], [-3.49, 10.53, 18.02], [-3.63, 2.65, 18.04], [-2.26, 9.67, 20.17], [-9.72, 7.02, 20.19], [-4.86, 3.51, 20.19], [-4.82, 6.13, 20.21], [-3.66, 2.62, 22.33], [-3.49, 10.53, 22.35], [-6.02, 7.02, 22.35], [-8.49, 6.16, 22.37], [-4.75, 6.11, 24.44], [-4.83, 3.45, 24.59], [-9.68, 7.01, 24.55], [-2.27, 9.63, 24.49], [-8.46, 6.12, 26.69], [-5.93, 6.93, 26.62], [-3.47, 10.52, 26.64], [-3.72, 2.63, 26.89], [-2.38, 9.72, 28.84], [-2.58, 7.08, 28.85], [-5.09, 3.78, 28.9], [-5.04, 6.3, 28.95], [-2.23, 9.6, 46.96], [1.73, 4.07, 46.91], [-2.01, 6.78, 46.72], [0.89, 7.34, 46.72], [-1.84, 6.64, 43.94], [-2.62, 9.87, 43.84], [1.06, 7.22, 43.86], [1.38, 4.31, 43.71], [1.15, 7.16, 40.96], [-2.16, 6.87, 40.81], [1.49, 4.24, 40.81], [-2.93, 10.09, 40.67], [1.6, 4.16, 37.92], [0.83, 7.38, 37.77], [-2.81, 10.01, 37.77], [-2.47, 7.09, 37.63], [-2.7, 9.94, 34.83], [1.29, 4.37, 34.87], [-2.35, 7.01, 34.64], [0.49, 7.66, 34.57], [-2.06, 6.83, 31.7], [-3.22, 10.34, 31.73], [0.85, 7.31, 31.71], [1.03, 4.52, 31.91], [-12.05, 11.35, 46.96], [-8.1, 5.82, 46.91], [-11.84, 8.53, 46.72], [-8.94, 9.1, 46.72], [-11.66, 8.4, 43.94], [-12.44, 11.63, 43.84], [-8.76, 8.98, 43.86], [-8.44, 6.07, 43.71], [-8.68, 8.92, 40.96], [-11.98, 8.63, 40.81], [-8.34, 5.99, 40.81], [-12.75, 11.85, 40.67], [-8.22, 5.91, 37.92], [-8.99, 9.13, 37.77], [-12.63, 11.77, 37.77], [-12.3, 8.85, 37.63], [-12.53, 11.68, 34.91], [-8.6, 6.18, 34.72], [-12.22, 8.79, 34.76], [-9.3, 9.36, 34.59], [-12.16, 8.76, 31.92], [-12.82, 11.93, 31.69], [-9.39, 9.38, 31.73], [-9.02, 6.5, 31.42], [-4.76, 6.09, 46.96], [-0.81, 0.56, 46.91], [-4.55, 3.27, 46.72], [-1.65, 3.84, 46.72], [-4.37, 3.13, 43.94], [-5.15, 6.36, 43.84], [-1.47, 3.71, 43.86], [-1.15, 0.81, 43.71], [-1.39, 3.65, 40.96], [-4.69, 3.36, 40.81], [-1.05, 0.73, 40.81], [-5.46, 6.58, 40.67], [-0.93, 0.65, 37.92], [-1.7, 3.87, 37.77], [-5.34, 6.5, 37.77], [-5.01, 3.58, 37.63], [-5.24, 6.42, 34.85], [-1.23, 0.87, 34.82], [-4.9, 3.5, 34.69], [-2.09, 4.11, 34.55], [-4.65, 3.27, 31.48], [-5.82, 6.84, 31.82], [-1.66, 3.88, 31.68], [-1.51, 1.09, 31.82], [-14.59, 7.84, 46.96], [-5.56, 9.33, 46.91], [-9.3, 12.04, 46.72], [-11.47, 5.59, 46.72], [-9.13, 11.91, 43.94], [-14.98, 8.12, 43.84], [-11.3, 5.47, 43.86], [-5.91, 9.58, 43.71], [-11.21, 5.41, 40.96], [-9.45, 12.14, 40.81], [-5.8, 9.5, 40.81], [-15.29, 8.34, 40.67], [-5.69, 9.42, 37.92], [-11.52, 5.62, 37.77], [-15.17, 8.26, 37.77], [-9.76, 12.35, 37.63], [-15.06, 8.18, 34.91], [-6.05, 9.69, 34.76], [-9.68, 12.3, 34.76], [-11.85, 5.85, 34.62], [-9.61, 12.24, 31.96], [-15.37, 8.37, 31.65], [-11.85, 5.9, 31.74], [-6.51, 10.0, 31.08]], "largest_force_eV_per_A": 0.056}, "notes_on_the_results": {"warnings": ["r²SCAN inverts CdSnAs₂'s bands, at least with spin–orbit coupling, so its shifts are those of its p and s levels at Γ, which were told apart once beforehand. Its edges are less sure for that."]}, "run_times": ["structure search with the learned potential PET-MAD and D3 (228 atoms): 510 s on 16 vCPUs (AMD EPYC).", "r²SCAN+rVV10 potentials and edges of a bulk crystal in our DFT code, 2 runs (4 to 8 atoms): 7 s each on 16 vCPUs (AMD EPYC).", "HSE06 band edges of a bulk crystal in our DFT code, 2 runs (4 to 8 atoms): 8 to 13 s each on 16 vCPUs (AMD EPYC).", "r²SCAN+rVV10 relaxation of a slab in our DFT code, 3 runs (96 to 228 atoms): 113 to 761 s each on 16 vCPUs (AMD EPYC).", "r²SCAN+rVV10 single point of a slab in our DFT code (228 atoms): 391 s on 60 vCPUs (AMD EPYC).", "r²SCAN+rVV10 single point of a slab in our DFT code, 2 runs (96 to 132 atoms): 90 to 326 s each on 16 vCPUs (AMD EPYC, Intel Xeon)."]}